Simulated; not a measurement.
{"reaction": "Ru(dmpd)2 + OH → Ru(CH3C(CH2)CHC(CH2)CH2)(dmpd) + H2O", "what": "Abstraction in the gas: OH takes H from C.", "abbreviations": {"dmpd": "2,4-dimethylpentadienyl, C7H11"}, "about": "One reaction of two uncharged molecules in the gas. The first is a precursor for atomic layer or chemical vapour deposition, a fragment of one or the product of its earlier exchanges, and the other a co-reactant, etchant, by-product or radical that it may meet. Such reactions run where doses overlap, and are only analogues of those on a surface. The reaction was listed by rule, so the same pair may react faster in another way, and its molecules may never have been made. Each is taken as a monomer, though some, such as BH3 and many of Al's, dimerise. Formulas show which atoms are joined, and no multiple bonds.", "method": {"program": "PySCF 2.15.1, in Gaussian basis sets with density fitting. Elements beyond Kr have scalar-relativistic core potentials, and lighter ones no relativity.", "search": "The learned potential OrbMol-v2 searched each molecule's shapes, conformers and spins. It sought the path from random guesses with the bonds half made, and by drawing the free molecules together, and followed each saddle down on both sides. Isomers of one complex are taken to interconvert freely.", "structures": "The lowest few forms of each molecule and the lowest path's saddles were relaxed in ωB97X-D3(BJ), in def2-TZVP with def2-SVP on C and H. So were that path's intermediates, and the reactants' complex and the deepest one where the potential binds them by over 34 kJ/mol, in one whole spin. That functional also gave the harmonic vibrations (by finite differences), the dipoles, the Mayer bond orders and the Hirshfeld charges, whose free atoms are spherical, spin-restricted Hartree–Fock ones.", "energies": "Single points on those structures in def2-TZVPD, with no counterpoise correction. ωB97M-V is the main method, and each molecule has the spin that is lowest in it. Open shells are unrestricted, and so is a singlet saddle, pair's complex or molecule with a partly filled d shell, where ωB97X-D3(BJ) finds that lower. Those states were tested for stability only in that functional, from which the others start. The d⁰ molecules of Cr, Ru and Os were tested too, unless a doubt says otherwise, but are taken as open shells only where all four functionals prefer that by 8 kJ/mol or more, since exact exchange favours it. Other singlet molecules are restricted and untested. r²SCAN has no exact exchange, and usually puts barriers too low. Spin–orbit coupling is left out, but for the levels of free O, OH and halogen atoms, which are from separate first-order PBE0 runs in our DFT code.", "thermal_terms": "Ideal gases at 1 bar, of rigid rotors with unscaled harmonic vibrations, each in one conformer. The entropy of modes under about 100 cm⁻¹ is damped by Grimme's formula. All the methods share these terms.", "rates": "Transition-state theory from the free reactants over each saddle, with Eckart's tunnelling. That is in series with their meeting, as hard spheres 5 Å across, and with the products' parting, by detailed balance with such a meeting (or for a single product, with its falling apart at kT/h). They're forward rates, in the limit of high pressure, with any complex in a steady state. An error of 10 kJ/mol changes one eightfold at 300 °C. The shared entropies' error can be tenfold too, and isn't in the spread."}, "known_errors": ["Against measurements on small molecules, ωB97M-V missed three of our five marks. Its reaction enthalpies are off by 7 kJ/mol on average (8%) in 27 cases with no transition metal, which passed, and by 20 (24%) in 14 with one, which missed. Its 16 rates of abstraction are off threefold on average, which passed. Its 12 other rates are off twentyfold, and their changes between like cases by 106%, which missed. The worst are its only two of transition metals: Ti(NMe2)4 with NH3 is ten million times too slow, for no known reason, and Fe(CO)4 with H2, which changes spin, 20,000 times too fast. Its 20 activation energies are off by 7 kJ/mol (42%), which missed. In that order CCSD(T), which lacks that Ti case, is off by 6%, 16%, elevenfold, eightfold and 21%. Four more cases have no calculated rate. Nearly all the rates are of silanes and germanes, and none is of Mo, W, Ru, Rh or Ir, nor of an exchange between centres, a silylation, an addition to an oxo or a transfer of O.", "In 47 random cases with a rate, most of them small, a separate search from other random starts gave one over ten times higher in 1 (2%), by 300,000 times, and over ten times lower in 2.", "DFT refines only the potential's lowest saddle for a stage, unless that fails. "], "molecules": {"Ru(dmpd)2": {"spin": "singlet", "reacting_bonds": ["C–H 1.10 Å, order 0.95"], "charges_e": ["Ru +0.38", "C -0.11"], "dipole_D": 2.13, "symmetry_number": 2}, "OH": {"spin": "doublet", "dipole_D": 1.75, "symmetry_number": 1}, "Ru(CH3C(CH2)CHC(CH2)CH2)(dmpd)": {"search": "This form is from a further search, which started from a like molecule's form. It's 11 kJ/mol under the first search's in ωB97M-V, from which the path was sought.", "spin": "doublet", "charges_e": ["Ru +0.38"], "dipole_D": 1.87, "symmetry_number": 1}, "H2O": {"spin": "singlet", "reacting_bonds": ["O–H 0.96 Å, order 1.00"], "dipole_D": 2.05, "symmetry_number": 2}}, "reaction_enthalpy_at_298_K_kJ_mol": {"ωB97M-V": -98.0, "PW6B95-D3(BJ)": -103.3, "PBE0-D3(BJ)": -102.8, "r²SCAN-D4": -112.2, "range": "14.2 kJ/mol, 14% of their mean size", "signs": "agree"}, "of_which_zero_point_kJ_mol": -2.9, "reaction_entropy_at_298_K_J_mol_K": 13.4, "ωB97M-V_reaction_free_energy_at_1_bar_kJ_mol": {"100 °C": -103.0, "200 °C": -104.5, "300 °C": -106.0, "400 °C": -107.5}, "paths": [{"whole_spin": "doublet", "tries": 224, "path": "The lowest that one search found. A lower one may exist.", "another_search": "Those tries were in two searches, and the other's path is 1.7 powers of ten slower at 300 °C in ωB97M-V.", "stages": [{"saddle_between": "the reactants' complex and the products' complex, by descents on the potential, whose saddle is like this one", "imaginary_mode_cm-1": "1374i", "enthalpy_over_the_free_reactants_at_298_K_kJ_mol": {"ωB97M-V": -23.6, "PW6B95-D3(BJ)": -14.8, "PBE0-D3(BJ)": -28.8, "r²SCAN-D4": -52.2, "range": "37.4 kJ/mol, 125% of their mean size", "signs": "agree"}, "of_which_zero_point_kJ_mol": -5.8, "entropy_at_298_K_J_mol_K": -132.9, "parting": ["C–H 1.33 Å, order 0.55"], "forming": ["O–H 1.31 Å, order 0.38"], "other_bonds_between_the_two": ["Ru–O 2.12 Å, order 0.51"], "charge_on_the_first_reactants_atoms_e": 0.2, "spin_on_them": 0.98, "structure_Å": "Ru 0.00 0.00 0.00; C -2.00 -0.38 0.62; H -2.39 0.15 1.49; H -2.20 -1.45 0.65; C -2.04 0.34 -0.61; C -2.71 1.69 -0.70; H -2.75 2.17 0.29; H -2.19 2.37 -1.40; H -3.75 1.56 -1.05; C -1.31 -0.11 -1.75; H -1.29 0.58 -2.60; C -0.39 -1.21 -1.84; C -0.18 -2.12 -0.80; H 0.70 -2.76 -0.88; H -0.99 -2.53 -0.19; C 0.55 -1.21 -3.03; H 0.67 -0.21 -3.46; H 0.15 -1.89 -3.81; H 1.54 -1.57 -2.72; C 0.55 -0.90 1.94; H 0.52 -1.99 1.83; H -0.16 -0.50 2.67; C 1.85 -0.33 2.00; C 3.00 -0.93 1.43; H 3.97 -0.50 1.69; H 2.66 -0.41 0.25; H 2.99 -2.02 1.30; C 1.97 1.07 2.47; H 2.80 1.29 3.14; C 1.14 2.04 2.05; C 0.06 1.81 1.03; H -0.91 2.10 1.49; H 0.21 2.56 0.22; C 1.27 3.45 2.59; H 2.07 3.54 3.34; H 1.48 4.16 1.77; H 0.32 3.77 3.05; O 1.99 0.17 -0.72; H 2.29 1.08 -0.63"}], "lowest_complexes_found": [{"what": "the reactants' complex", "enthalpy_over_the_free_reactants_at_298_K_kJ_mol": {"ωB97M-V": -108.8, "PW6B95-D3(BJ)": -102.8, "PBE0-D3(BJ)": -103.6, "r²SCAN-D4": -131.4, "range": "28.6 kJ/mol, 26% of their mean size", "signs": "agree"}, "entropy_at_298_K_J_mol_K": -126.4, "parting": ["C–H 1.10 Å, order 0.95"], "forming": ["O–H 2.38 Å, order 0.00"], "other_bonds_between_the_two": ["Ru–O 1.96 Å, order 0.93"], "charge_on_the_first_reactants_atoms_e": 0.26, "spin_on_them": 0.8}, {"what": "the products' complex", "enthalpy_over_the_free_reactants_at_298_K_kJ_mol": {"ωB97M-V": -114.0, "PW6B95-D3(BJ)": -117.3, "PBE0-D3(BJ)": -117.9, "r²SCAN-D4": -127.3, "range": "13.3 kJ/mol, 11% of their mean size", "signs": "agree"}, "entropy_at_298_K_J_mol_K": -106.3, "parting": ["C–H 4.17 Å, order 0.00"], "forming": ["O–H 0.97 Å, order 0.95"], "charge_on_the_first_reactants_atoms_e": 0.17, "spin_on_them": 1.0}]}], "rates": {"°C": [100, 200, 300, 400], "log10_rate_constant_cm3_per_molecule_and_s": {"ωB97M-V": [-10.2, -10.7, -11.0, -11.2], "PW6B95-D3(BJ)": [-11.3, -11.6, -11.8, -11.9], "PBE0-D3(BJ)": [-9.6, -10.2, -10.6, -10.8], "r²SCAN-D4": [-9.3, -9.2, -9.2, -9.4], "range": [2.0, 2.4, 2.6, 2.5]}, "ωB97M-V_log10_chance_per_collision": [-0.9, -1.5, -1.9, -2.1], "ωB97M-V_limited_at_300_°C_by": "a saddle", "ωB97M-V_tunnelling_factor_at_the_highest_saddle": [1.0, 1.0, 1.0, 1.0]}, "doubts": ["Some of these results are doubtful; see the notes after them."], "notes_on_the_results": {"doubts": ["Its highest saddle lies below the free reactants in electronic energy, where transition-state theory overstates the rate. No barrier was sought on the way into the complex before it."]}, "run_times": ["search over shapes, conformers and spins, with the learned potential OrbMol-v2, 2 runs (36 to 37 atoms): 268 to 286 s each on 16 vCPUs (AMD EPYC).", "ωB97X-D3(BJ) relaxations and vibrations, and single points in four functionals, in PySCF, 3 runs (36 to 37 atoms): 5,352 to 10,936 s each on 16 vCPUs (AMD EPYC, Intel Xeon).", "search over shapes, conformers and spins, with the learned potential OrbMol-v2, 2 runs (2 to 3 atoms): 9 to 13 s each on 4 vCPUs (Intel Xeon).", "ωB97X-D3(BJ) relaxations and vibrations, and single points in four functionals, in PySCF, 2 runs (2 to 3 atoms): 7 to 18 s each on 4 vCPUs (AMD EPYC).", "search for a reaction's path, with the learned potential OrbMol-v2, 2 runs (39 atoms): 2,464 to 3,115 s each on 16 vCPUs (AMD EPYC).", "ωB97X-D3(BJ) saddle search and vibrations, and single points in four functionals, in PySCF, 2 runs (39 atoms): 16,880 to 19,684 s each on 16 vCPUs (AMD EPYC).", "ωB97X-D3(BJ) relaxation of a complex, its vibrations, and single points in four functionals, in PySCF, 4 runs (39 atoms): 16,299 to 18,306 s each on 16 vCPUs (AMD EPYC)."]}